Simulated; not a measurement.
{"formula": "Cs3EuP2S8", "space_group": "P2_1", "property": "magnetic ground state among collinear orders", "method": {"name": "r²SCAN+rVV10", "program": "dft", "known_error": "On compounds whose moments are Eu's in our tests, it told rightly whether a magnet has a net moment or is an antiferromagnet in 40 of 65, gave a net moment to 25 of the 51 antiferromagnets, and gave moments to all 6 that have no magnetic order. Its competing phases and elements may have used any of our builds. Put on one zero, their energies agreed within 0.13 meV per atom in nine of ten, but about one magnetic run in fifty ended in another state."}, "notes": ["The moments are spins alone, and a site's is that within a sphere whose radius is about 0.4 of its atom's shortest bond.", "A label such as S2 counts that element's sites, in the structure's order.", "The polarisation is averaged over about 0.1 eV.", "r²SCAN can make the volume of a compound of divalent Eu 5% too small."], "caution": "Some of these results are doubtful; see the notes after them.", "values": {"magnetic_order": "ferromagnetic", "kind_of_order_is_decided_in_this_method": false, "net_moment_μB_per_formula_unit": 6.0, "magnetisation_T": 0.17, "site_moments_μB": {"Eu": 6.42, "S2": -0.06, "S3": -0.05, "S4": -0.04, "S5": -0.04, "S7": -0.04, "S8": -0.03}, "spin_polarisation_at_fermi_level_percent": 86, "list_of_orders": [{"order": "parallel spins", "energy_meV_per_magnetic_atom": 0}, {"order": "spins opposed in none of the Eu–Eu pairs at 5.29 Å, all at 9.08 Å and none at 9.39 Å", "energy_meV_per_magnetic_atom": 0.0}, {"order": "spins opposed in none of the Eu–Eu pairs at 5.29 Å, all at 9.08 Å and all at 9.39 Å", "energy_meV_per_magnetic_atom": 0.2}, {"order": "spins opposed in none of the Eu–Eu pairs at 5.29 Å, none at 9.08 Å and all at 9.39 Å", "energy_meV_per_magnetic_atom": 0.2}, {"order": "spins opposed in all of the Eu–Eu pairs at 5.29 Å, none at 9.08 Å and all at 9.39 Å", "energy_meV_per_magnetic_atom": 12.5}]}, "structure": {"cell": {"a": 10.003, "b": 6.873, "c": 11.638, "beta": 90.5}, "sites": [["Cs", "2a", 0.0988, 0.002, 0.3419], ["Cs", "2a", 0.1351, 0.5083, 0.0815], ["Cs", "2a", 0.3473, 0.5, 0.5557], ["Eu", "2a", 0.399, 0.985, 0.8498], ["P", "2a", 0.1373, 0.0051, 0.6916], ["P", "2a", 0.4053, 0.0254, 0.1588], ["S", "2a", 0.0419, 0.5072, 0.3878], ["S", "2a", 0.1574, 0.7643, 0.7953], ["S", "2a", 0.1669, 0.2442, 0.7944], ["S", "2a", 0.2385, 0.0106, 0.057], ["S", "2a", 0.3025, -0.0021, 0.589], ["S", "2a", 0.3975, 0.2583, 0.268], ["S", "2a", 0.4211, 0.7733, 0.2512], ["S", "2a", 0.4364, 0.5756, 0.9476]], "relaxed_in": "r²SCAN+rVV10", "starting_structure": "a guess, made by putting other elements into another crystal's structure, and relaxing or resizing it with learned potentials"}, "ground_state": {"method": "r²SCAN+rVV10", "program": "dft", "energy_above_hull_meV_per_atom": 0}, "notes_on_the_results": {"notes": ["By their coarse meshes of k-points, the list's energies can be several meV off.", "The magnetic order is undecided, since the lowest states are too close to rank with confidence. One of them has opposed spins and no net moment, and the values are for another.", "This is the lowest state found from nine collinear starts. The list's distances and energies, per Eu, are from rougher runs with fewer k-points, on the structure relaxed from parallel spins. With the full k-points, and relaxed only where that promised a gain, the best other state lies within 0.1 meV per Eu of it. The list leaves out further states, from +10.2 up.", "The ground state's Fermi level lies about 0.2 eV below a gap of about 2.5 eV, with 2 holes between them for every 28 atoms. The minority spin has a gap of 2.71 eV, with the Fermi level within 0.05 eV of its lower edge. r²SCAN puts europium's filled 4f states too high, which often closes a gap, and then makes its magnetic order and spin polarisation unreliable. In that functional the crystal's electrons nearly fill whole bands, so the real one may well be a semiconductor.", "r²SCAN+rVV10 can choose the wrong magnetic order in a metal."]}}